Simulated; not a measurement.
{"property": "how strain changes a point defect's energies", "host": "bixbyite In2O3", "formula": "In2O3", "defect": "Al on a site of In paired with Si on a site of In", "symbol": "Al_In–Si_In", "method": "Plane-wave PAW DFT, in a supercell of 160 sites with one k-point away from Γ, Gaussian smearing of 0.01 eV and no symmetry, at 0 K and without vibrations, dispersion or spin–orbit coupling. Each charge starts from its own lowest site, structure and spin, which a search of many sites, rebonded shapes and random moves had found in r²SCAN and HSE06, without strain and with an older build. HSE06 relaxed the atoms to 0.005 eV/Å without strain, and to 0.01 at each strain of the series. DD-r²SCAN and r²SCAN each moved the atoms again, without strain. Each method has its own lattice and elastic constants, and its cutoff's middle is 510 eV in HSE06, 570 eV in DD-r²SCAN and 570 eV in r²SCAN. DD-r²SCAN is a dielectric-dependent global hybrid on r²SCAN, whose 23.2% of exact exchange is the inverse of r²SCAN's optical permittivity. Each relaxed cell was searched for lower electronic states. A strained one starts from the unstrained structure and magnetic order, so another form may come lower under strain. Dipoles come from the stress less the perfect supercell's, averaged over the defect's own symmetry. Charged formation energies have Kumagai and Oba's correction, with r²SCAN's static permittivity and its slope in the strain. Their dipoles take the band edge's own slope, in place of the program's estimated offset.", "known_error": "Against measurements, and as a share of their mean size, HSE06 missed the volumes of 12 dopants in Si, Ge, GaAs and diamond by 20% on average, the pressure shifts of 16 levels in Si, Ge, GaAs and InP by 19%, and the traceless dipoles of 6 defects in Si and diamond by 26%, with every clear sign right. Most of those levels' shifts are largely the band's own. No other host was checked, and so no oxide or nitride.", "definitions": "Strain and stress are positive in tension. The conventional cell's a lies along x and its b in the plane of x and y, and tensors are listed as xx, yy, zz, yz, xz and xy. The elastic dipole is minus the formation energy's slope in the strain, with the atoms' chemical potentials fixed. The relaxation volume is that energy's slope in the pressure, where 1 Å³ is 6.24 meV/GPa. It's the crystal's change of volume at a fixed number of sites. An atom's listed neighbours are only its nearest, and may leave out bonds that are over about a tenth longer. A charged defect's values depend on where its electrons go, and have the Fermi level tied to the valence band's top unless they name the conduction band. Where a strain splits either edge, dipoles and slopes take its mean, while the series takes the highest valence state and the lowest conduction one. Under biaxial strain the crystal is a film on the named plane with a free face, and under uniaxial stress a bar along the named direction with free sides, both by linear elasticity. Slopes are for the printed orientation under each equivalent plane or direction. The series takes at each sign the one that lowers the energy most, as if the defect could turn. The values hold only for the printed form and its copies under the host's symmetry. Any form on an unlike site or along an unlike bond wasn't strained, though it can lie close in energy and have slopes of the other sign.", "notes": ["By the search it can also take the charge +2 and +3, at which it wasn't strained."], "host_crystal": {"space_group": "Ia-3", "a_b_c_Å": {"HSE06": [10.139, 10.139, 10.139], "DD-r²SCAN": [10.079, 10.079, 10.079], "r²SCAN": [10.157, 10.157, 10.157]}, "volume_per_atom_Å3": {"HSE06": 13.03, "DD-r²SCAN": 12.8, "r²SCAN": 13.1}, "bulk_modulus_GPa": {"HSE06": 171, "DD-r²SCAN": 186, "r²SCAN": 169}, "elastic_constants_in_HSE06_GPa": {"C11": 260, "C12": 127, "C44": 67}, "band_gap_eV": {"HSE06": 2.64, "DD-r²SCAN": 3.67, "r²SCAN": 1.67}, "gap_under_pressure_meV_per_GPa": {"HSE06": 37.1, "DD-r²SCAN": 35.6, "r²SCAN": 33.7}, "dipole_to_add_per_unit_charge_for_the_conduction_band_in_HSE06_eV": [6.3, 6.3, 6.3, 0.0, 0.0, 0.0]}, "states": [{"charge": 1, "net_spin_μB": 0, "structure_in_HSE06": {"point_group_within_0.1_Å": "1", "in_words": "One Si has 4 O at 1.66 to 1.69 Å, and lies 0.34 Å from a site of In, which in the perfect crystal has 6 neighbours at a mean 2.19 Å. One Al has 5 O at 1.84 to 1.97 Å, and lies 0.33 Å from a site of In, which in the perfect crystal has 6 neighbours at a mean 2.18 Å. The host's other largest moves are O by 0.71 Å, O by 0.69 Å, O by 0.46 Å and O by 0.32 Å.", "nearest_atoms_Å": ["Si -0.15 -1.37 -1.34", "Al 0.15 1.37 1.34", "O -1.24 -0.69 -0.29", "O -0.96 -2.46 -2.33", "O 0.78 -2.38 -0.36", "O 0.93 -0.55 -2.36", "O 1.24 2.60 2.16", "O 1.31 0.51 0.20", "O -0.87 2.31 -0.03", "O 0.74 -0.02 2.60", "O -1.32 1.98 2.50"]}, "Bader_charges_and_volumes_in_HSE06": "Si +3.27 e and 3.0 Å³; Al +2.57 e and 3.8 Å³; the perfect host's In +1.97 e and 12.1 Å³; the perfect host's O -1.32 e and 13.6 Å³", "elastic_dipole_eV": {"HSE06": [-20.3, -22.4, -14.6, 1.7, 4.6, 3.1], "DD-r²SCAN": [-21.7, -24.0, -15.8, 1.9, 4.8, 3.2], "r²SCAN": [-20.4, -22.5, -14.8, 1.9, 4.6, 3.0]}, "relaxation_volume_Å3": {"HSE06": -17.9, "DD-r²SCAN": -17.7, "r²SCAN": -18.3}, "relaxation_volume_with_the_Fermi_level_at_the_conduction_band_Å3": {"HSE06": -12.0, "DD-r²SCAN": -12.0, "r²SCAN": -12.9}, "slopes_of_the_formation_energy": {"meV_per_%_of_biaxial_strain": {"(0 0 1)": {"HSE06": 285, "DD-r²SCAN": 297, "r²SCAN": 281}, "(0 1 0)": {"HSE06": 130, "DD-r²SCAN": 133, "r²SCAN": 127}, "(1 0 0)": {"HSE06": 172, "DD-r²SCAN": 179, "r²SCAN": 170}}, "meV_per_%_of_strain_under_uniaxial_stress": {"[1 1 0]": {"HSE06": 55, "DD-r²SCAN": 60, "r²SCAN": 56}, "[1 -1 0]": {"HSE06": 138, "DD-r²SCAN": 144, "r²SCAN": 135}, "[1 0 -1]": {"HSE06": 104, "DD-r²SCAN": 108, "r²SCAN": 103}, "[1 0 1]": {"HSE06": -16, "DD-r²SCAN": -17, "r²SCAN": -17}, "[0 1 -1]": {"HSE06": 80, "DD-r²SCAN": 87, "r²SCAN": 83}, "[0 1 1]": {"HSE06": 36, "DD-r²SCAN": 36, "r²SCAN": 33}}}}], "agreement_of_the_methods": "Each of the defect's volumes and slopes has 3 methods. Of the 11 that aren't close to zero, they agree on every sign, and their range is a median 5% of the largest size.", "series_in_HSE06": {"hydrostatic_pressure": {"volume_change_%": [-1.5, 0.0, 1.5], "pressure_GPa": [2.66, 0.0, -2.47], "band_gap_eV": [2.734, 2.637, 2.543], "charge_+1": {"change_in_formation_energy_meV": [-298, 0, 273], "the_same_at_the_conduction_band_meV": [-201, 0, 178], "mean_distance_from_Si_to_its_4_nearest_O_Å": [1.68, 1.68, 1.68], "mean_distance_from_Al_to_its_5_nearest_O_Å": [1.906, 1.914, 1.922]}}, "biaxial_strain_on_(0 0 1)_unless_another_is_named": {"strain_%": [-2.0, -1.0, 0.0, 1.0, 2.0], "stress_GPa": [-5.54, -2.7, 0.0, 2.56, 4.99], "volume_change_per_unit_strain": 1.02, "band_gap_eV": [2.72, 2.685, 2.637, 2.558, 2.467], "rise_of_the_valence_top_beyond_its_mean_slope_meV": [38, 15, 0, 13, 33], "charge_+1": {"plane": ["(0 0 1)", "(0 0 1)", null, "(0 1 0)", "(0 1 0)"], "change_in_formation_energy_meV": [-562, -277, 0, 129, 240], "the_same_at_the_conduction_band_meV": [-480, -229, 0, 49, 70], "mean_distance_from_Si_to_its_4_nearest_O_Å": [1.674, 1.677, 1.68, 1.679, 1.679], "mean_distance_from_Al_to_its_5_nearest_O_Å": [1.898, 1.906, 1.914, 1.918, 1.923]}}, "uniaxial_stress_along_[1 1 0]_unless_another_is_named": {"strain_%": [-1.0, 0.0, 1.0], "stress_GPa": [-1.81, 0.0, 1.74], "volume_change_per_unit_strain": 0.35, "band_gap_eV": [2.654, 2.637, 2.612], "rise_of_the_valence_top_beyond_its_mean_slope_meV": [5, 0, 3], "charge_+1": {"direction": ["[1 -1 0]", null, "[1 0 1]"], "change_in_formation_energy_meV": [-135, 0, -19], "the_same_at_the_conduction_band_meV": [-119, 0, -44], "mean_distance_from_Si_to_its_4_nearest_O_Å": [1.68, 1.68, 1.679], "mean_distance_from_Al_to_its_5_nearest_O_Å": [1.909, 1.914, 1.915]}}}, "run_times": ["HSE06 relaxation and search for lower states of the perfect supercell, in the DFT code (160 atoms): 33 s on one H200.", "HSE06 relaxation and search for lower states, in the DFT code (160 atoms): 34 s on one H100.", "HSE06 relaxations and searches for lower states under strain of the perfect supercell, in the DFT code (160 atoms): 53 s on one H100.", "HSE06 relaxations and searches for lower states under strain of the perfect supercell, in the DFT code, 4 runs (160 atoms): 63 to 116 s each on one H200.", "HSE06 relaxations and searches for lower states under strain, in the DFT code (160 atoms): 246 s on one H100.", "DD-r²SCAN relaxation and search for lower states of the perfect supercell, in the DFT code (160 atoms): 50 s on one H100.", "DD-r²SCAN relaxation and search for lower states, in the DFT code (160 atoms): 45 s on one H100.", "r²SCAN relaxation and search for lower states of the perfect supercell, in the DFT code (160 atoms): 91 s on 16 vCPUs (AMD EPYC).", "r²SCAN relaxation and search for lower states, in the DFT code (160 atoms): 173 s on 16 vCPUs (AMD EPYC 9755)."]}